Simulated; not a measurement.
{"series": "The cleavage of β-Si3N4-type crystals on (1 0 -1 0)", "what_changes": "the crystal", "about": "These values are gathered from the members' own records, and the series may have further members that aren't given here. A pair of members is compared in the methods that have both. The methods disagree on it if two put it in opposite orders, each by more than any stated margin, and it's otherwise too close to tell if one is within that margin. Signs are counted likewise. A percentage is null where the mean size is within the margin. Agreement between methods doesn't show that they're right.", "quantities": [{"quantity": "the rigid work of separation, in J/m²", "methods_and_checks": ["The work of separation is the energy to part the crystal at a cut, per unit area, and so is the sum of the two new faces' energies. The rigid one moves the two sides apart with no atom relaxed, and the traction is its slope with the opening. r²SCAN relaxed a member in VASP 6.6.1 (a patched build), and any other functional is a single point on its structures, strained to its own lattice but for HSE06 and r²SCAN+rVV10. On the cases calculated so far, the main method missed its check against published measurements, most of them taken from abstracts or at second hand: Griffith's toughness was off by 31% (0.18 MPa√m) at the median of 37 measured planes of brittle crystals, and too low in 25, and the order was right in 92% of the pairs whose measurements differ by over 30%. The plane of lowest toughness was one that is seen to cleave most readily in 36 of 47 crystals."], "members": [{"member": "Si3N4", "note": "From either of two starts, a single point for PBEsol's value kept under half the moments of the state that it repeats, so it may be another magnetic state's.", "r2SCAN": 6.88, "PBEsol": 6.62, "r2SCAN+rVV10": 7.29}, {"member": "Ge3N4", "note": "From either of two starts, a single point for PBEsol's value kept under half the moments of the state that it repeats, so it may be another magnetic state's. From either of two starts, a single point for r²SCAN+rVV10's value kept under half the moments of the state that it repeats, so it may be another magnetic state's. The clean slab relaxed without the dipole correction, though its faces' levels differ by 1.7 eV. With it its ions would move a little, and those levels with them. Atoms over 2 Å below the clean slab's faces moved by up to 1.2 Å, which in a metastable crystal may begin another phase. Part of the gain would then be the crystal's, and grow with the slab's thickness. The cut's two faces differ, and charge or a field can pass between them through so thin a slab. The work may then depend on its thickness. The rigid cut has no gap, as is usual for a polar cut, whose work may be much lower with a stepped cut in a larger cell than was searched. r²SCAN gave no result in the wider cells, so a reconstruction may have been missed. Our computing time ended before its runs did. A form in a wider cell had already reached a work about 9% lower, on the coarser mesh. So the relaxed work isn't this plane's lowest, and no toughness is given.", "r2SCAN": 4.81, "PBEsol": 4.71, "r2SCAN+rVV10": 5.21}], "agreement": {"margin": 0.03, "all methods": {"on_each_member's_sign": {"agree": 2, "disagree": 0}, "on_each_pair's_order": {"agree": 1, "disagree": 0}}, "PBEsol against r2SCAN": {"on_each_member's_sign": {"agree": 2, "disagree": 0}, "on_each_pair's_order": {"agree": 1, "disagree": 0}, "mean_difference": -0.18, "mean_absolute_difference_as_percent_of_the_mean_size": 3.1, "mean_absolute_difference_in_changes_between_members_as_percent_of_their_mean_size": 7.7}, "r2SCAN+rVV10 against r2SCAN": {"on_each_member's_sign": {"agree": 2, "disagree": 0}, "on_each_pair's_order": {"agree": 1, "disagree": 0}, "mean_difference": 0.405, "mean_absolute_difference_as_percent_of_the_mean_size": 6.9, "mean_absolute_difference_in_changes_between_members_as_percent_of_their_mean_size": 0.5}}}, {"quantity": "the peak of the rigid traction, in GPa", "methods_and_checks": ["The work of separation is the energy to part the crystal at a cut, per unit area, and so is the sum of the two new faces' energies. The rigid one moves the two sides apart with no atom relaxed, and the traction is its slope with the opening. r²SCAN relaxed a member in VASP 6.6.1 (a patched build), and any other functional is a single point on its structures, strained to its own lattice but for HSE06 and r²SCAN+rVV10. On the cases calculated so far, the main method missed its check against published measurements, most of them taken from abstracts or at second hand: Griffith's toughness was off by 31% (0.18 MPa√m) at the median of 37 measured planes of brittle crystals, and too low in 25, and the order was right in 92% of the pairs whose measurements differ by over 30%. The plane of lowest toughness was one that is seen to cleave most readily in 36 of 47 crystals."], "members": [{"member": "Si3N4", "note": "From either of two starts, a single point for PBEsol's value kept under half the moments of the state that it repeats, so it may be another magnetic state's.", "r2SCAN": 56.5, "PBEsol": 53.8, "r2SCAN+rVV10": 57.5}, {"member": "Ge3N4", "note": "From either of two starts, a single point for PBEsol's value kept under half the moments of the state that it repeats, so it may be another magnetic state's. From either of two starts, a single point for r²SCAN+rVV10's value kept under half the moments of the state that it repeats, so it may be another magnetic state's. The clean slab relaxed without the dipole correction, though its faces' levels differ by 1.7 eV. With it its ions would move a little, and those levels with them. Atoms over 2 Å below the clean slab's faces moved by up to 1.2 Å, which in a metastable crystal may begin another phase. Part of the gain would then be the crystal's, and grow with the slab's thickness. The cut's two faces differ, and charge or a field can pass between them through so thin a slab. The work may then depend on its thickness. The rigid cut has no gap, as is usual for a polar cut, whose work may be much lower with a stepped cut in a larger cell than was searched. r²SCAN gave no result in the wider cells, so a reconstruction may have been missed. Our computing time ended before its runs did. A form in a wider cell had already reached a work about 9% lower, on the coarser mesh. So the relaxed work isn't this plane's lowest, and no toughness is given.", "r2SCAN": 41.6, "PBEsol": 39.8, "r2SCAN+rVV10": 42.8}], "agreement": {"margin": 0.3, "all methods": {"on_each_member's_sign": {"agree": 2, "disagree": 0}, "on_each_pair's_order": {"agree": 1, "disagree": 0}}, "PBEsol against r2SCAN": {"on_each_member's_sign": {"agree": 2, "disagree": 0}, "on_each_pair's_order": {"agree": 1, "disagree": 0}, "mean_difference": -2.25, "mean_absolute_difference_as_percent_of_the_mean_size": 4.6, "mean_absolute_difference_in_changes_between_members_as_percent_of_their_mean_size": 6.0}, "r2SCAN+rVV10 against r2SCAN": {"on_each_member's_sign": {"agree": 2, "disagree": 0}, "on_each_pair's_order": {"agree": 1, "disagree": 0}, "mean_difference": 1.1, "mean_absolute_difference_as_percent_of_the_mean_size": 2.2, "mean_absolute_difference_in_changes_between_members_as_percent_of_their_mean_size": 1.3}}}]}